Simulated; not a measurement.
{"material": "amorphous Si₅₉Al₂₉Y₇Ti₅ oxynitride with 28% N", "family": "silicate, aluminate and oxynitride glasses", "design": {"Al": 29, "Mg": 0, "Sr": 0, "La": 0, "Y": 7, "Sc": 0, "Ta": 0, "Ti": 5, "nitrogen": 28}, "nominal_atomic_percent": {"Si": 22.72, "Al": 11.17, "Y": 2.7, "Ti": 1.93, "O": 44.27, "N": 17.22}, "method": "One small cell of this glass, which a learned potential quenched from the melt. r²SCAN in the DFT code relaxed the atoms without spin, in a cell whose volume the potential had set, and HSE06 was run on the result. A gap lies between a cell's highest filled and lowest empty levels at Γ, so tail and defect states count. The formation energy is from the elements' crystals and O₂ and N₂ molecules, with no correction. The quench is many orders of magnitude faster than any real melt's, and the glass has no hydrogen or pores, so a deposited film may be denser or lighter. This composition may crystallise, unmix or lose nitrogen when it is really melted.", "check_against_measurements": "None of these values has been checked against measurements.", "atoms_in_the_cell": {"Al": 9, "N": 13, "O": 35, "Si": 18, "Ti": 1, "Y": 2}, "shows_crystalline_order": false, "formation_energy_ev_per_atom": -2.47, "r2scan_gap_ev": 3.11, "hse06_gap_ev": 4.334, "relaxation": {"converged": true, "steps": 7, "energy_change_ev": -0.125, "largest_force_left_ev_per_angstrom": 0.04}, "structure_from_the_learned_potential": {"cubic_cell_side_angstrom": 9.964, "positions_angstrom": {"Al": [[8.518, 2.344, 4.825], [2.621, 8.137, 1.062], [4.014, 1.27, 3.63], [3.765, 6.23, 9.143], [5.715, 0.78, 1.648], [6.977, 5.92, 8.494], [7.866, 8.716, 8.689], [0.0, 1.685, 7.313], [5.591, 7.744, 6.432]], "N": [[1.138, 0.312, 7.736], [2.957, 4.788, 8.175], [6.151, 8.757, 7.872], [0.087, 1.788, 5.532], [7.139, 6.305, 6.623], [1.74, 9.48, 0.219], [5.419, 9.848, 3.424], [3.945, 5.123, 2.949], [9.039, 8.339, 7.235], [7.458, 4.221, 9.055], [4.024, 1.484, 1.806], [2.45, 2.171, 9.313], [5.804, 7.183, 2.402]], "O": [[8.531, 1.746, 8.326], [0.795, 8.322, 2.149], [8.866, 9.085, 0.23], [3.184, 5.143, 5.41], [4.007, 7.93, 9.708], [2.274, 2.65, 6.667], [7.954, 3.846, 5.58], [7.528, 7.177, 9.54], [9.35, 6.818, 4.892], [4.354, 6.68, 7.321], [8.476, 6.468, 1.989], [5.41, 5.567, 9.428], [3.873, 0.155, 8.55], [2.508, 3.798, 1.228], [5.936, 9.507, 0.423], [0.325, 3.45, 8.181], [1.957, 3.324, 4.129], [7.403, 1.064, 4.765], [7.86, 9.103, 2.818], [1.636, 8.005, 6.2], [2.632, 6.317, 0.713], [6.356, 4.544, 1.699], [9.261, 3.103, 0.653], [9.833, 0.887, 1.865], [8.847, 2.945, 3.18], [4.92, 3.089, 9.946], [1.328, 5.668, 2.917], [5.376, 4.376, 6.571], [7.158, 8.436, 5.24], [6.418, 5.258, 4.182], [4.489, 2.82, 4.37], [7.194, 1.695, 1.57], [3.313, 8.201, 2.709], [2.583, 0.831, 4.585], [4.642, 7.764, 4.924]], "Si": [[7.033, 9.653, 4.086], [0.269, 9.467, 1.092], [8.73, 2.067, 1.799], [6.709, 4.847, 5.744], [8.308, 7.443, 5.96], [3.453, 4.035, 4.217], [2.068, 3.357, 8.144], [3.48, 2.588, 0.675], [3.932, 5.159, 6.831], [2.555, 5.225, 1.941], [4.817, 8.2, 3.37], [0.67, 8.833, 7.11], [1.701, 2.066, 5.202], [8.791, 3.181, 9.061], [5.023, 9.091, 9.066], [5.612, 5.535, 2.771], [6.08, 4.183, 0.129], [2.329, 0.512, 8.958]], "Ti": [[7.487, 7.791, 1.483]], "Y": [[1.579, 7.59, 4.087], [9.174, 5.14, 3.404]]}}, "structure_relaxed_by_dft": {"cubic_cell_side_angstrom": 9.964, "positions_angstrom": {"Al": [[8.52, 2.336, 4.812], [2.639, 8.148, 1.041], [4.015, 1.251, 3.64], [3.77, 6.237, 9.148], [5.704, 0.787, 1.619], [6.98, 5.941, 8.509], [7.837, 8.758, 8.701], [9.919, 1.701, 7.316], [5.57, 7.748, 6.415]], "N": [[1.077, 0.335, 7.784], [2.968, 4.786, 8.191], [6.127, 8.752, 7.852], [0.087, 1.787, 5.533], [7.135, 6.303, 6.629], [1.75, 9.508, 0.255], [5.439, 9.831, 3.394], [3.95, 5.099, 2.96], [9.002, 8.39, 7.218], [7.466, 4.24, 9.067], [4.011, 1.479, 1.813], [2.455, 2.176, 9.324], [5.82, 7.165, 2.399]], "O": [[8.472, 1.772, 8.298], [0.767, 8.322, 2.159], [8.88, 9.128, 0.218], [3.221, 5.097, 5.432], [4.006, 7.936, 9.694], [2.293, 2.658, 6.668], [7.978, 3.849, 5.583], [7.554, 7.201, 9.548], [9.339, 6.839, 4.887], [4.351, 6.666, 7.317], [8.48, 6.361, 1.979], [5.421, 5.585, 9.437], [3.828, 0.141, 8.493], [2.488, 3.8, 1.249], [5.913, 9.563, 0.357], [0.323, 3.414, 8.176], [1.972, 3.312, 4.135], [7.434, 1.038, 4.72], [7.905, 9.032, 2.814], [1.599, 8.09, 6.175], [2.647, 6.319, 0.729], [6.342, 4.531, 1.699], [9.27, 3.05, 0.638], [9.847, 0.883, 1.919], [8.852, 2.963, 3.177], [4.906, 3.109, 9.958], [1.349, 5.693, 2.937], [5.4, 4.359, 6.587], [7.132, 8.425, 5.219], [6.429, 5.239, 4.188], [4.506, 2.799, 4.377], [7.208, 1.667, 1.589], [3.322, 8.222, 2.692], [2.587, 0.819, 4.605], [4.607, 7.749, 4.902]], "Si": [[7.05, 9.634, 4.046], [0.266, 9.481, 1.108], [8.741, 2.055, 1.813], [6.716, 4.838, 5.751], [8.29, 7.456, 5.958], [3.469, 4.01, 4.234], [2.076, 3.35, 8.146], [3.473, 2.593, 0.691], [3.956, 5.138, 6.852], [2.569, 5.232, 1.955], [4.824, 8.197, 3.352], [0.618, 8.893, 7.082], [1.708, 2.058, 5.209], [8.778, 3.172, 9.068], [4.999, 9.116, 9.031], [5.612, 5.514, 2.781], [6.076, 4.194, 0.126], [2.307, 0.517, 8.959]], "Ti": [[7.54, 7.715, 1.505]], "Y": [[1.59, 7.686, 4.068], [9.234, 5.124, 3.457]]}}, "run_times": ["a learned potential's quench at 7 K/ps in LAMMPS, 4 melts to a run, 4 runs (397 to 400 atoms): 5,214 to 5,446 s each on 4 vCPUs (AMD EPYC).", "a learned potential's quench of 6 small cells in LAMMPS (78 atoms): 355 s on 4 vCPUs (AMD EPYC).", "r²SCAN relaxation, 6 runs (78 to 80 atoms): 28 to 63 s each on 16 vCPUs (Intel Xeon).", "r²SCAN single point, 6 runs (78 to 80 atoms): 9 to 13 s each on 16 vCPUs (Intel Xeon).", "HSE06 single point, 6 runs (78 to 80 atoms): 20 to 30 s each on 16 vCPUs (AMD EPYC, Intel Xeon)."]}